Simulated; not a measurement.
{"property": "nucleation of a metal on a surface: a small cluster, flat against heaped", "metal": "Cu", "atoms": 6, "substrate": "hydroxylated α-Al₂O₃(0001), with 15.3 bridging OH per nm²", "series": ["Cu clusters on hydroxylated α-Al₂O₃(0001), with 15.3 bridging OH per nm², by the number of atoms", "Clusters of 6 atoms on hydroxylated α-Al₂O₃(0001), with 15.3 bridging OH per nm², by the metal", "Clusters of 6 Cu atoms, by the substrate"], "slab": "The slab was cut from the bulk crystal, with 4 Al–O₃–Al layers, of which the lowest is held. Each outer Al was replaced by three H. Its back is bare and relaxed. Its cell has 154 atoms.", "method": "Plane-wave PAW DFT, with a dipole correction, a 2×2 k-mesh and 0.03 eV of Gaussian smearing, from which the energies are extrapolated to none. r²SCAN+rVV10 (cutoff 570 eV) chose the structures. PBEsol (510 eV) and rev-vdW-DF2 (510 eV) relaxed those again wherever they give a value, with no wider search. All are on r²SCAN+rVV10's lattice. HSE06+D3(BJ) (510 eV) gives single points on r²SCAN+rVV10's structures. In the DFT code each final energy had a search for lower electronic states with collinear spins, which doesn't try every magnetic order. There is no spin–orbit, zero-point or thermal term, and no vibrations were calculated. The free atom is in each method's lowest state, which needn't be the real atom's.", "search": "The learned potentials PET-MAD-S v1.6.0 and PET-OMat-S v1.0.0 (with D3) and a third one relaxed 530 random, grown and altered starts, and any that split or came within 4.3 Å of its periodic image was dropped. r²SCAN+rVV10 at 450 eV on a 1×1 k-mesh shifted off Γ began to relax 16 of their low structures, and went on with 4, of which 3 had the full settings. A potential also chose some of the relaxations' steps, but every structure here ends on DFT's own forces (at most 0.06 eV/Å, or 0.08 in the other relaxed methods). In PBEsol the lone adatom is a lower one, at another site or spin than the one that is printed, from a separate search for its diffusion in the same cell. The clusters had no such search, so that is left out of the agreement on the binding's sign.", "definitions": "A cluster is heaped if an atom sits on top of others, or stands over 1.2 Å above one and clearly further from the slab, so an upright one counts. Any other is called flat, and can be tilted, puckered or even three-dimensional. Either may be a saddle. One under which a bond of the slab has parted counts apart, as reacted. Reactions, alloying and defects weren't searched for. But for their difference, the energies are of the lower of flat and heaped, and a positive binding is a gain.", "known_errors": "This method missed our own marks against measurements. In r²SCAN+rVV10, dimers' binding on metals had a median error of 47% (0.09 eV; always guessing the measured median gives 34%), too strong in 6 of 14, with the right sign in 10 of 11 changes over 0.1 eV. Lone atoms' binding, nearly all on metals, had a median error of 26% (0.53 eV; always guessing the measured median gives 15%), too strong in 21 of 26, with the right sign in 48 of 62 changes over 0.1 eV. Whether the flat cluster of six is the lower gave the observed wetting in 50 of 59 pairs, and wrongly said 'wets' in 9 and 'does not wet' in 0, while guessing that metals alone are wetted gets 50. No nitride, silica or passivated face was among these. A search of twice the effort from another seed, on 25 random pairs of this sort, ended over 0.1 eV lower for 8 of 129 structures and as much higher for 1 (by at most 1.2 eV, or 11% of that one's binding against free atoms). It found 6 forms that the first hadn't, and missed 3. With a denser mesh (and a metal one layer thicker) or a wider sheet, the binding per atom of 12 clusters of four against free atoms moved by at most 0.09 eV (2%). Heaped less flat moved by at most 0.11 eV (10% of its mean size), but for one case whose new search missed the lowest heap, by 2.0 eV.", "doubts": ["Some of these results are doubtful; see the notes after them."], "energies_eV": {"binding per atom, against lone adatoms": {"r²SCAN+rVV10": 1.44, "PBEsol": 1.52, "rev-vdW-DF2": 1.39, "HSE06+D3(BJ)": 1.31}, "binding of the last atom, against a lone adatom": {"r²SCAN+rVV10": 2.43, "PBEsol": 2.49, "rev-vdW-DF2": 2.32}, "energy per atom over the bulk metal": {"r²SCAN+rVV10": 1.59, "PBEsol": 1.56, "rev-vdW-DF2": 1.36}, "binding per atom, against free atoms": {"r²SCAN+rVV10": 2.54, "PBEsol": 2.52, "rev-vdW-DF2": 2.23, "HSE06+D3(BJ)": 2.12}, "binding against two clusters, of 4 and 2 atoms": {"r²SCAN+rVV10": 2.35, "PBEsol": 2.24, "rev-vdW-DF2": 1.8, "HSE06+D3(BJ)": 1.82}, "binding against two clusters, of 3 and 3 atoms": {"r²SCAN+rVV10": 3.25, "PBEsol": 3.27, "rev-vdW-DF2": 2.8}}, "agreement_on_the_sign": {"binding per atom, against lone adatoms": "all 3 methods agree"}, "forms_not_found": {"flat": "Of the flat structures that r²SCAN+rVV10 followed, 5 became heaped."}, "structures_in_r²SCAN+rVV10": {"surface_cell_ang": [[12.58, 0.0], [-6.29, 10.89]], "heaped": {"shape": "three-dimensional", "raised_atoms": 3, "distances_between_neighbours_ang": [2.31, 2.32, 2.32, 2.33, 2.33, 2.33, 2.36, 2.37, 2.39], "each_atom's_nearest_in_the_slab_ang": ["H 2.63, H 2.86", "O 2.00", "H 2.55, H 2.89", "O 2.02, H 2.27", "H 2.48, H 2.73", "O 2.02, H 2.27"], "heights_over_the_clean_slab's_highest_atom_but_H_ang": [3.16, 1.93, 3.18, 1.97, 3.19, 1.96], "largest_move_of_a_slab_atom_but_H_ang": 0.09, "bader_charge_e": 0.01, "atoms'_Hirshfeld_moments_muB": [0.0, 0.0, 0.0, 0.0, 0.0, 0.0], "moment_of_the_cell_muB": 0.0, "highest_filled_and_lowest_empty_level_on_the_mesh_from_the_vacuum_eV": [-4.58, -2.62], "binding_within_the_cluster_lifted_off_and_frozen_eV": 11.73, "binding_of_that_frozen_cluster_to_the_slab_eV": 3.53, "distance_to_its_periodic_image_ang": 8.9, "atoms_from_its_middle_ang": ["Cu -0.90 1.05 0.59", "Cu 0.75 2.14 -0.64", "Cu 1.33 0.27 0.61", "Cu -2.22 -0.45 -0.59", "Cu -0.44 -1.29 0.62", "Cu 1.49 -1.72 -0.60"], "nearest_slab_atoms_ang": ["O 1.03 2.69 -2.54", "O 1.93 -1.98 -2.55", "O -2.57 -0.41 -2.58", "H -1.82 0.22 -2.72", "H 0.33 -0.11 -1.71", "H -0.57 -2.18 -1.69", "H 2.70 -1.36 -2.63", "H -1.42 2.25 -1.69", "H 1.78 3.31 -2.58", "H -3.92 1.37 -1.70", "H -0.44 4.44 -1.70", "H 3.01 0.77 -1.69", "O 0.22 0.04 -2.67", "H -5.04 -0.59 -1.70", "O -0.67 -2.42 -2.63", "O -1.56 2.24 -2.65", "Al 1.39 1.13 -3.50", "H -2.97 -3.34 -1.72", "Al -2.21 -1.99 -3.49", "O 2.92 0.66 -2.65", "Al 0.48 -1.46 -3.81", "H 1.49 -4.90 -1.72"]}}, "states_in_HSE06+D3(BJ)": {"heaped": {"moment_of_the_cell_muB": 0.0, "highest_filled_and_lowest_empty_level_on_the_mesh_from_the_vacuum_eV": [-4.74, -2.21]}, "clean slab": {"band_edges_from_the_vacuum_on_a_3x3_mesh_through_Gamma_eV": [-6.32, -0.63]}}, "lone_adatom": {"binding_against_the_free_atom_eV": {"r²SCAN+rVV10": 1.1, "PBEsol": 0.99, "rev-vdW-DF2": 0.85, "HSE06+D3(BJ)": 0.81}, "in_r²SCAN+rVV10": {"each_atom's_nearest_in_the_slab_ang": ["O 1.96"], "heights_over_the_clean_slab's_highest_atom_but_H_ang": [1.93], "largest_move_of_a_slab_atom_but_H_ang": 0.07, "bader_charge_e": -0.03, "atoms'_Hirshfeld_moments_muB": [0.8], "moment_of_the_cell_muB": 1.0, "highest_filled_and_lowest_empty_level_on_the_mesh_from_the_vacuum_eV": [-3.99, -2.45]}}, "free_atom's_unpaired_electrons": {"r²SCAN+rVV10": 1.0, "PBEsol": 1.0, "rev-vdW-DF2": 1.0, "HSE06+D3(BJ)": 1.0}, "bulk_metal_cohesive_energy_eV": {"r²SCAN+rVV10": 4.14, "PBEsol": 4.08, "rev-vdW-DF2": 3.6}, "clean_slab_in_r²SCAN+rVV10": {"band_edges_from_the_vacuum_on_a_3x3_mesh_through_Gamma_eV": [-5.57, -0.57]}, "other_runs": "Those of the lone adatom, the clean slab and the other references are in this pair's record of two atoms, and each smaller cluster's in its own.", "notes_on_the_results": {"doubts": ["The lone adatom is only metastable. A separate search found one that stretches or opens a bond of the surface, and is more strongly bound by 0.23 eV in r²SCAN+rVV10 (17% of its binding)."]}, "run_times": ["relaxations with a learned potential, and not DFT, 4 runs (160 atoms): 3 to 32 s each on one shared H100.", "search for a cluster's structures on the learned potential PET-MAD-S v1.6.0 (160 atoms): 643 s on 8 vCPUs (Intel Xeon).", "search for a cluster's structures on the learned potential PET-OMat-S v1.0.0 (160 atoms): 1,226 s on 8 vCPUs (Intel Xeon).", "r²SCAN+rVV10 points of a first look at a cluster (first steps chosen on PET-MAD-S v1.6.0, corrected to them), in the DFT code, 4 runs (160 atoms): 112 to 229 s each on 8 vCPUs (AMD EPYC, Intel Xeon).", "r²SCAN+rVV10 points of a first look at a cluster (first steps chosen on PET-OMat-S v1.0.0, corrected to them), in the DFT code, 7 runs (160 atoms): 110 to 242 s each on 8 vCPUs (AMD EPYC, Intel Xeon).", "r²SCAN+rVV10 points of a first look at a cluster, in the DFT code, 5 runs (160 atoms): 105 to 214 s each on 8 vCPUs (AMD EPYC, Intel Xeon).", "r²SCAN+rVV10 points that relax a cluster (first steps chosen on PET-OMat-S v1.0.0, corrected to them), in the DFT code, 2 runs (160 atoms): 45 to 100 s each on 8 vCPUs (AMD EPYC).", "r²SCAN+rVV10 points that relax a cluster, in the DFT code, 2 runs (160 atoms): 67 to 85 s each on 8 vCPUs (AMD EPYC).", "r²SCAN+rVV10 points that relax a cluster, with the search for lower states (first steps chosen on PET-OMat-S v1.0.0, corrected to them), in the DFT code (160 atoms): 675 s on 16 vCPUs (AMD EPYC).", "r²SCAN+rVV10 points that relax a cluster, with the search for lower states, in the DFT code, 2 runs (160 atoms): 437 to 622 s each on 16 vCPUs (AMD EPYC).", "PBEsol points that relax a cluster, with the search for lower states, in the DFT code (160 atoms): 329 s on 16 vCPUs (Intel Xeon).", "rev-vdW-DF2 points that relax a cluster, with the search for lower states, in the DFT code (160 atoms): 305 s on 16 vCPUs (Intel Xeon).", "HSE06+D3(BJ) single point of a cluster on its slab, with the search for lower states, in the DFT code (160 atoms): 53 s on one H200.", "r²SCAN+rVV10 single points of a cluster lifted off its slab, with the search for lower states, in the DFT code (6 atoms): 63 s on 8 vCPUs (AMD EPYC)."]}